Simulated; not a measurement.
{"formula": "Ba9SrTi10O30", "space_group": "P4", "property": "relaxed structure and ground state", "method": {"name": "r²SCAN0", "program": "dft", "in_general": "The crystal is relaxed with density functional theory in a plane-wave PAW code, using r²SCAN0, a hybrid of r²SCAN with a quarter of exact exchange, with spin. DFT starts from a learned potential's guess (PET-MAD or PET-OMat) where that lies near the starting structure, and from the starting structure too where the guess goes far. A few collinear magnetic orders are tried wherever a moment survives, and the relaxation keeps the starting symmetry unless such an order lowers it. All this is at 0 K, for perfectly ordered crystals, without zero-point energy, spin–orbit coupling, a Hubbard U or long-range dispersion forces. Here r²SCAN relaxes each crystal first and searches its magnetic orders. r²SCAN0 then relaxes it again on a coarser k-mesh, and its energy is corrected to the usual mesh by the change that r²SCAN shows between the two. In HSE06, where we tested it, that leaves an error of about 2 meV per atom in an insulator, and up to 20 in a metal. Where both functionals give a crystal no moments and a gap of over 0.15 eV, and r²SCAN shows that the coarser mesh displaces its structure, that is corrected in the same way.", "caveats": ["The real crystal has Ba and Sr at random. This is an ordered model of it, in a supercell of ten formula units."]}, "values": {"volume_Å3_per_atom": 12.62, "density_g_per_cm3": 6.0, "band_gap_eV": 4.43, "magnetic_order": "none"}, "structure": {"cell": {"a": 8.811, "c": 8.13}, "sites": [["Ba", "1a", 0, 0, 0], ["Ba", "4d", 0.1995, 0.4008, -0.0006], ["Ba", "4d", 0.1997, 0.4005, 0.4999], ["Sr", "1a", 0, 0, 0.4922], ["Ti", "1b", 0.5, 0.5, 0.2409], ["Ti", "1b", 0.5, 0.5, 0.7403], ["Ti", "4d", 0.0998, 0.7013, 0.2423], ["Ti", "4d", 0.0993, 0.7023, 0.7389], ["O", "1b", 0.5, 0.5, 0.0182], ["O", "1b", 0.5, 0.5, 0.518], ["O", "2c", 0, 0.5, 0.261], ["O", "2c", 0, 0.5, 0.7573], ["O", "4d", 0.0986, 0.1976, 0.2636], ["O", "4d", 0.0991, 0.1988, 0.7585], ["O", "4d", 0.0996, 0.7012, 0.0195], ["O", "4d", 0.0988, 0.7052, 0.517], ["O", "4d", 0.3003, 0.6011, 0.2602], ["O", "4d", 0.3, 0.6011, 0.7589]], "relaxed_in": "r²SCAN0", "starting_structure": "a guess, made by putting Sr on some of the Ba sites of a supercell of BaTiO3", "before_relaxation": {"space_group": "P4", "cell": {"a": 8.901, "c": 8.027}, "sites": [["Ba", "1a", 0, 0, 0], ["Ba", "4d", 0.2, 0.4, 0], ["Ba", "4d", 0.2, 0.4, 0.5], ["Sr", "1a", 0, 0, 0.5], ["Ti", "1b", 0.5, 0.5, 0.239], ["Ti", "1b", 0.5, 0.5, 0.739], ["Ti", "4d", 0.1, 0.7, 0.239], ["Ti", "4d", 0.1, 0.7, 0.739], ["O", "1b", 0.5, 0.5, 0.0105], ["O", "1b", 0.5, 0.5, 0.5105], ["O", "2c", 0, 0.5, 0.256], ["O", "2c", 0, 0.5, 0.756], ["O", "4d", 0.1, 0.2, 0.256], ["O", "4d", 0.1, 0.2, 0.756], ["O", "4d", 0.1, 0.7, 0.0105], ["O", "4d", 0.1, 0.7, 0.5105], ["O", "4d", 0.3, 0.6, 0.256], ["O", "4d", 0.3, 0.6, 0.756]]}}, "notes_on_the_results": {"notes": ["Relaxed Ba₉SrTi₁₀O₃₀: space group P4, 50 atoms in the primitive cell, 12.62 Å³ per atom, 6.00 g/cm³", "Neighbours: Ba1, Ba2 and Ba3 have 12 O at 2.76 to 2.93 Å [BaO₁₂ cuboctahedron]. Sr has 12 O (4 at 2.69, 4 at 2.75 and 4 at 2.92 Å) [SrO₁₂ cuboctahedron]. Ti1, Ti2, Ti3 and Ti4 have 6 O (5 at 1.80 to 1.99 and 1 at 2.23 to 2.28 Å) [TiO₆ octahedron, uneven bonds, angles 84 to 95°]. O1, O2 and O7 have 2 Ti (1 at 1.81 and 1 at 2.25 to 2.28 Å) (180° apart) and 4 Ba at 2.78 to 2.80 Å. O3, O4, O9 and O10 have 2 Ti at 1.98 to 1.99 Å (171° apart) and 4 Ba at 2.76 to 2.90 Å. O5 and O6 have 2 Ti at 1.96 to 1.97 Å (170 to 171° apart), 1 Sr at 2.69 to 2.92 Å and 3 Ba at 2.77 to 2.93 Å. O8 has 2 Ti at 1.80 and 2.23 Å (178° apart), 1 Sr at 2.75 Å and 3 Ba (2 at 2.79 and 1 at 2.83 Å). The shortest Ba–Ti distance is 3.40 Å, Sr–Ti 3.42 Å, Ti–Ti 3.91 Å, Ba–Ba 3.93 Å and Ba–Sr 3.94 Å.", "Formation energy: −3.463 eV per atom, from bcc Ba (space group Im-3m), fcc Sr (space group Fm-3m, ferromagnetic in the lowest state that our search found in r²SCAN0, unlike the real metal), ω-Ti (space group P6/mmm; r²SCAN0 puts this form 25 meV per atom lower than hcp Ti) and O₂ molecules.", "Magnetism: no moments.", "r²SCAN had relaxed the crystal to 12.87 Å³ per atom.", "Band gap (r²SCAN0): 4.43 eV. Whether it is direct is left open, since the calculated cell is nearly 10 copies of a smaller one, whose bands it folds together. On this structure r²SCAN's gap is 2.29 eV."]}, "run_times": {"this_calculation": ["The learned potential PET-MAD, first guess at the structure, which DFT may not use (50 atoms): 13 s on 4 vCPUs (AMD EPYC).", "r²SCAN single point, 4 runs (50 atoms): from 13 s (3×3×3 k-mesh) to 43 s (3×3×3 k-mesh, spin-polarised) on 16 vCPUs (AMD EPYC), summing to 1.9 min.", "r²SCAN relaxation (50 atoms, 3×3×3 k-mesh, 7 steps): 86 s on 16 vCPUs (AMD EPYC).", "r²SCAN0 relaxation (50 atoms, 3×3×3 k-mesh, 7 steps): 23 min on 32 vCPUs (AMD EPYC).", "r²SCAN single point with band energies, 6 runs (50 atoms, 3×3×3 k-mesh): from 26 s (bands at 11 k-points) to 92 s (bands at 31 k-points) on 16 vCPUs, summing to 4.2 min.", "r²SCAN0 single point with band energies (50 atoms, 3×3×3 k-mesh, bands at 6 k-points): 5.5 min on 32 vCPUs (AMD EPYC).", "Together these used 17 vCPU-hours."]}}